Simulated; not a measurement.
{"material": "P6₃mc GaN(0001)A on P2₁/c Ag₂SiS₃(10-1)", "family": "junctions of semiconductors and insulators", "design": {"substrate": "Ag2SiS3", "film": "GaN", "fit": 1}, "method": "One abrupt interface between two stoichiometric slabs in vacuum, at 0 K, with the film strained to the substrate. Indices are on the axes of each space group's standard setting. Each crystal was relaxed beforehand in r²SCAN+rVV10 in VASP. The learned potential PET-MAD ranked its faces and endings, and with D3 chose the arrangement, and but for magnetic metals and some other magnets set the film's thinning and inner displacements and each slab's far face, which DFT holds as they are. r²SCAN+rVV10 in our DFT code (PAW, 480 eV, dipole correction) relaxed up to 6 Å on each side of the interface, and the same atoms of each slab alone, for up to three pairs of endings. The values are those of the pair with the highest work of separation less the cost of its two cuts, which is the potential's less what the bare slabs gain in DFT. Band edges are those of the unstrained bulk crystals in HSE06, plus any spin–orbit shift from r²SCAN in VASP, lined up by the atoms' potentials in each slab's middle, and followed to the interface along any field there.", "check_against_measurements": {"summary": "The valence offsets were compared with published measurements on 103 pairs, whatever face was measured, and the conduction offsets on 40, many of them derived from measured gaps. They were 0.91 and 0.93 eV off (root mean square). Half of the valence offsets were within 0.38 eV, but 19 missed by over 1 eV, and the worst by 3.9 eV. Sorted afterwards, those with a face that is said to be made neutral by a partly filled plane, or with a warning of a field, did no better than predicting no change, and those with a gap of over 6 eV were about 1.2 eV off. The work and the dipole are unchecked. About a fifth of the library was added after this comparison: most of its magnets, ordered alloys and semimetals, every crystal of over 24 atoms, and those with Pr, Nd or a noble gas.", "properties": {"valence offset": {"bar": "missed, with a mean error in a change of 0.92 eV, against a bar of 0.35 and 1.76 for predicting no change", "least_change_taken_as_resolved": "0.95 eV"}, "conduction offset": {"bar": "missed, with a mean error in a change of 0.70 eV, against a bar of 0.35 and 1.42 for predicting no change", "least_change_taken_as_resolved": "0.95 eV"}}}, "warnings": ["Nothing tests how far the two crystals would react in time, or whether this interface could be grown. Other faces, endings or oxygen contents can give very different values."], "caution": "Some of these results are doubtful; see the notes after them.", "substrate": {"formula": "Ag2SiS3", "space_group": "P2_1/c", "lattice_lengths_A": [6.587, 6.612, 13.043], "face": "(10-1)", "cells_in_the_ending": 1, "outer_planes_before_relaxing": "Ag, S₂ at 0.7 Å, SiS at 1.4 Å, Ag₂ at 2.5 Å (the cut goes through a plane of S₃, and leaves it partly filled, with S₂)", "on_the_relaxed_bare_face": "each element's outermost atom lies at a depth of 0.0 Å for S, 0.1 Å for Ag and 0.8 Å for Si", "hse06_gap_eV": 2.51, "r2scan_rvv10_gap_without_spin_orbit_coupling_eV": 1.82, "spin_orbit_coupling_included": true, "bare_ionisation_energy_eV": 6.55, "bare_electron_affinity_eV": 4.04}, "film": {"formula": "GaN", "space_group": "P6_3mc", "lattice_lengths_A": [3.182, 3.182, 5.183], "face": "(0001)A", "cells_in_the_ending": 4, "outer_planes_before_relaxing": "N, Ga₄ at 2.0 Å, N₄ at 2.6 Å", "on_the_relaxed_bare_face": "each element's outermost atom lies at a depth of 0.0 Å for N and 1.0 Å for Ga", "note": "The lattice lengths are the unstrained crystal's, and the bare levels the strained film's.", "hse06_gap_eV": 3.2, "r2scan_rvv10_gap_without_spin_orbit_coupling_eV": 2.32, "spin_orbit_coupling_included": true, "bare_ionisation_energy_eV": 7.21, "bare_electron_affinity_eV": 4.01}, "fit": "8 cells of GaN(0001)A on 1 of Ag₂SiS₃(10-1), with [11-20] along [010], in 76.3 Å² and 216 atoms; the film is strained by +4.7% and +3.9% in the plane and −2.0% along its normal", "values": {"valence_offset_eV": -0.57, "conduction_offset_eV": 0.12, "work_of_separation_J_per_m2": 0.85, "shortest_distance_across_A": 1.61, "interface_dipole_eV": 0.09, "alignment": "between types I and II, as the two conduction edges are nearly level"}, "standard_errors": {"valence_offset_eV": 0.08, "conduction_offset_eV": 0.08, "interface_dipole_eV": 0.08}, "definitions": {"valence_offset_eV": "The film's valence edge less the substrate's.", "conduction_offset_eV": "The film's conduction edge less the substrate's.", "work_of_separation_J_per_m2": "The energy to part the interface into two relaxed slabs, with the film still strained.", "shortest_distance_across_A": "The shortest distance between an atom of the substrate and one of the film.", "interface_dipole_eV": "How far joining raises the film's levels against the substrate's, from where a common vacuum level puts them.", "standard_errors": "Rough allowances for tied endings, a field in a slab, charge in r²SCAN's bands or a semimetal's gap on the k-mesh. They aren't statistical, and leave out the method's own error."}, "search": ["the learned potential PET-MAD, with D3's dispersion, relaxed 32 placings of 2 pairs of endings, and has a work of separation of 1.00 J/m² for this one", "Ag₂SiS₃ ends, before relaxing and in one cell of its face, in Ag, S₂ at 0.7 Å, SiS at 1.4 Å, Ag₂ at 2.5 Å (the cut goes through a plane of S₃, and leaves it partly filled, with S₂)", "GaN(0001)A is made neutral by a partly filled outer plane, and ends, before relaxing and in 4 cells of its face, in N, Ga₄ at 2.0 Å, N₄ at 2.6 Å"], "other_endings": ["in the same DFT with GaN ending in Ga₃, N₄ at 0.6 Å, Ga₄ at 2.6 Å, which ranks 0.22 J/m² behind: valence offset +0.28 eV, conduction offset +0.98 eV, dipole −0.22 eV and work of separation 0.81 J/m², with a bare ionisation energy of 6.04 eV for GaN and N–Ag nearest across (its joined cell's furthest atom, of Ag, moved 1.26 Å; less sure, for a field in a slab, next to no gap in the joined cell, states deep in a bare slab's gap and a rearranged joined cell)"], "bonding": "shortest distance across 1.61 Å (N–S, the film's atom first); contacts within 1.17 times their covalent radii and 0.7 Å of both atoms' shortest: N–S 1.3 per nm² at 1.61 Å, N–Ag 2.6 per nm² at 2.07–2.20 Å, Ga–S 2.6 per nm² at 2.33–2.38 Å, Ga–Ag 1.3 per nm² at 2.52 Å", "structure": {"cell_A": [[6.612, 0.0, 0.0], [0.0, 11.539, 0.0], [0.0, 0.0, 56.0]], "symbols": "Ag S S S Si Ag Ag Ag Si S S S S S S Si Ag Ag Ag Ag Si S S S S S S Si Ag Ag Ag Ag Si S S S S S S Si Ag Ag Ag Ag Si S S S S S S Si Ag Ag Ag Ag Si S S S S S S Si Ag Ag Ag Si S S S Ag N N N Ga Ga Ga Ga N N N N Ga Ga Ga Ga N N N N Ga Ga Ga Ga N N N N Ga Ga Ga Ga N N N N Ga Ga Ga Ga N N N N Ga Ga Ga Ga N N N N Ga Ga Ga Ga N N N N Ga Ga Ga Ga N N N N Ga Ga Ga Ga N N N N Ga Ga Ga Ga N N N N Ga Ga Ga Ga N N N N Ga Ga Ga Ga N N N N Ga Ga Ga Ga N N N N Ga Ga Ga Ga N N N N Ga Ga Ga Ga N N N N Ga Ga Ga Ga N N N N Ga Ga Ga Ga N N N N Ga Ga Ga Ga N", "substrate_atoms": 72, "positions_from_the_learned_potential_A": [[2.66, 9.86, 6.64], [4.88, 8.89, 6.56], [4.2, 0.82, 6.52], [0.83, 11.3, 7.2], [5.29, 10.81, 7.3], [3.35, 1.84, 8.58], [3.8, 8.37, 8.88], [0.91, 3.63, 9.66], [0.85, 11.02, 9.34], [5.34, 10.75, 9.54], [5.0, 3.42, 9.72], [5.48, 6.8, 9.9], [1.85, 9.32, 10.09], [1.56, 1.22, 10.32], [2.25, 5.5, 10.54], [4.41, 5.21, 10.66], [3.84, 0.48, 11.08], [0.19, 8.0, 11.67], [6.21, 2.49, 11.87], [2.57, 9.78, 12.51], [2.28, 5.27, 12.73], [4.44, 4.98, 12.85], [4.98, 9.27, 13.06], [4.6, 1.23, 13.28], [1.29, 3.56, 13.41], [1.68, 7.07, 13.63], [1.13, 11.35, 13.85], [5.59, 11.06, 13.97], [5.88, 6.56, 14.19], [3.08, 2.45, 14.95], [3.53, 8.25, 15.04], [0.73, 4.15, 15.8], [1.03, 11.18, 16.02], [5.48, 10.89, 16.14], [4.94, 3.64, 16.35], [5.32, 7.14, 16.57], [2.01, 9.47, 16.71], [1.63, 1.44, 16.93], [2.18, 5.72, 17.14], [4.33, 5.43, 17.26], [4.04, 0.93, 17.48], [0.22, 8.36, 18.24], [6.39, 2.62, 18.33], [2.57, 10.05, 19.09], [2.28, 5.55, 19.31], [4.44, 5.26, 19.43], [4.98, 9.55, 19.65], [4.6, 1.51, 19.87], [1.29, 3.84, 20.0], [1.68, 7.34, 20.22], [1.13, 0.09, 20.43], [5.59, 11.34, 20.55], [5.88, 6.84, 20.77], [3.41, 3.17, 21.32], [3.41, 8.8, 21.55], [0.76, 3.75, 22.43], [1.05, 11.43, 22.62], [5.5, 11.13, 22.75], [4.98, 3.83, 23.21], [4.99, 7.43, 23.12], [2.16, 9.91, 23.48], [1.55, 1.65, 23.69], [2.03, 5.64, 23.65], [4.21, 5.63, 23.88], [4.06, 1.44, 23.61], [0.9, 7.86, 22.99], [0.33, 0.98, 25.66], [2.08, 5.67, 25.82], [4.3, 5.68, 26.12], [1.38, 3.89, 26.63], [1.55, 7.58, 26.46], [6.0, 8.26, 25.36], [4.49, 11.03, 49.48], [2.81, 2.41, 49.48], [1.13, 11.03, 49.48], [2.81, 10.38, 48.95], [4.2, 1.27, 48.95], [6.12, 10.07, 49.02], [1.42, 1.26, 48.95], [2.81, 10.05, 47.03], [4.48, 1.43, 47.03], [6.11, 10.07, 47.0], [1.14, 1.43, 47.03], [6.11, 2.39, 46.45], [4.49, 11.02, 46.45], [2.81, 2.42, 46.45], [1.12, 11.02, 46.45], [6.11, 2.39, 44.5], [4.46, 11.04, 44.5], [2.81, 2.39, 44.5], [1.16, 11.04, 44.5], [2.81, 10.08, 43.92], [4.46, 1.42, 43.92], [6.11, 10.08, 43.92], [1.16, 1.42, 43.92], [2.81, 10.07, 41.96], [4.46, 1.42, 41.96], [6.11, 10.07, 41.96], [1.16, 1.42, 41.96], [6.11, 2.39, 41.38], [4.46, 11.04, 41.38], [2.81, 2.39, 41.38], [1.15, 11.04, 41.38], [6.11, 2.39, 39.42], [4.46, 11.04, 39.42], [2.81, 2.39, 39.42], [1.16, 11.04, 39.42], [2.81, 10.08, 38.84], [4.46, 1.42, 38.84], [6.11, 10.08, 38.84], [1.16, 1.42, 38.84], [2.81, 10.07, 36.88], [4.46, 1.42, 36.88], [6.11, 10.07, 36.88], [1.16, 1.42, 36.88], [6.11, 2.39, 36.3], [4.46, 11.04, 36.3], [2.81, 2.39, 36.3], [1.15, 11.04, 36.3], [6.11, 2.39, 34.34], [4.46, 11.04, 34.34], [2.81, 2.39, 34.34], [1.16, 11.04, 34.34], [2.81, 10.08, 33.76], [4.46, 1.42, 33.76], [6.11, 10.08, 33.76], [1.16, 1.42, 33.76], [2.82, 10.06, 31.79], [4.46, 1.43, 31.79], [6.12, 10.08, 31.82], [1.16, 1.42, 31.79], [6.11, 2.4, 31.27], [4.48, 11.05, 31.31], [2.81, 2.34, 31.15], [1.14, 11.04, 31.31], [6.12, 2.47, 29.32], [4.43, 11.0, 29.36], [2.81, 2.26, 29.08], [1.22, 10.98, 29.35], [2.83, 10.03, 29.16], [4.65, 1.3, 28.61], [6.12, 10.29, 28.62], [0.99, 1.29, 28.63], [6.1, 0.44, 27.48], [1.18, 5.26, 49.48], [6.12, 8.18, 49.48], [4.44, 5.26, 49.48], [6.12, 4.61, 48.95], [0.89, 7.04, 48.95], [2.81, 4.3, 49.02], [4.73, 7.03, 48.95], [6.11, 4.28, 47.03], [1.17, 7.2, 47.03], [2.81, 4.3, 47.0], [4.44, 7.2, 47.03], [2.81, 8.16, 46.45], [1.19, 5.25, 46.45], [6.11, 8.19, 46.45], [4.43, 5.25, 46.45], [2.81, 8.16, 44.5], [1.16, 5.27, 44.5], [6.11, 8.16, 44.5], [4.46, 5.27, 44.5], [6.11, 4.31, 43.92], [1.16, 7.19, 43.92], [2.81, 4.31, 43.92], [4.46, 7.19, 43.92], [6.11, 4.31, 41.96], [1.16, 7.19, 41.96], [2.81, 4.31, 41.96], [4.46, 7.19, 41.96], [2.81, 8.16, 41.38], [1.15, 5.27, 41.38], [6.11, 8.16, 41.38], [4.46, 5.27, 41.38], [2.81, 8.16, 39.42], [1.16, 5.27, 39.42], [6.11, 8.16, 39.42], [4.46, 5.27, 39.42], [6.11, 4.31, 38.84], [1.16, 7.19, 38.84], [2.81, 4.31, 38.84], [4.46, 7.19, 38.84], [6.11, 4.31, 36.88], [1.16, 7.19, 36.88], [2.81, 4.31, 36.88], [4.46, 7.19, 36.88], [2.81, 8.16, 36.3], [1.15, 5.27, 36.3], [6.11, 8.16, 36.3], [4.46, 5.27, 36.3], [2.81, 8.16, 34.34], [1.16, 5.27, 34.34], [6.11, 8.16, 34.34], [4.46, 5.27, 34.34], [6.11, 4.31, 33.76], [1.16, 7.19, 33.76], [2.81, 4.31, 33.76], [4.46, 7.19, 33.76], [6.1, 4.33, 31.78], [1.14, 7.21, 31.8], [2.8, 4.27, 31.76], [4.49, 7.17, 31.78], [2.83, 8.11, 31.3], [1.16, 5.3, 31.29], [6.11, 8.19, 31.19], [4.43, 5.27, 31.22], [2.85, 8.13, 29.31], [1.13, 5.34, 29.31], [6.13, 8.27, 29.18], [4.4, 5.23, 29.19], [6.12, 4.35, 28.94], [1.16, 7.26, 28.74], [2.7, 4.21, 28.71], [4.51, 7.22, 28.61], [4.68, 7.13, 26.73]], "relaxed_positions_A": [[2.66, 9.86, 6.64], [4.88, 8.89, 6.56], [4.2, 0.82, 6.52], [0.83, 11.3, 7.2], [5.29, 10.81, 7.3], [3.35, 1.84, 8.58], [3.8, 8.37, 8.88], [0.91, 3.63, 9.66], [0.85, 11.02, 9.34], [5.34, 10.75, 9.54], [5.0, 3.42, 9.72], [5.48, 6.8, 9.9], [1.85, 9.32, 10.09], [1.56, 1.22, 10.32], [2.25, 5.5, 10.54], [4.41, 5.21, 10.66], [3.84, 0.48, 11.08], [0.19, 8.0, 11.67], [6.21, 2.49, 11.87], [2.57, 9.78, 12.51], [2.28, 5.27, 12.73], [4.44, 4.98, 12.85], [4.98, 9.27, 13.06], [4.6, 1.23, 13.28], [1.29, 3.56, 13.41], [1.68, 7.07, 13.63], [1.13, 11.35, 13.85], [5.59, 11.06, 13.97], [5.88, 6.56, 14.19], [3.08, 2.45, 14.95], [3.53, 8.25, 15.04], [0.73, 4.15, 15.8], [1.03, 11.18, 16.02], [5.48, 10.89, 16.14], [4.94, 3.64, 16.35], [5.32, 7.14, 16.57], [2.01, 9.47, 16.71], [1.63, 1.44, 16.93], [2.18, 5.72, 17.14], [4.33, 5.43, 17.26], [4.04, 0.93, 17.48], [0.22, 8.36, 18.24], [6.39, 2.62, 18.33], [2.57, 10.05, 19.09], [2.28, 5.55, 19.31], [4.44, 5.26, 19.43], [4.98, 9.55, 19.65], [4.6, 1.51, 19.87], [1.29, 3.84, 20.0], [1.68, 7.34, 20.22], [1.13, 0.09, 20.43], [5.59, 11.34, 20.55], [5.88, 6.84, 20.77], [3.36, 3.08, 21.43], [3.36, 8.71, 21.59], [0.75, 3.93, 22.45], [1.09, 11.48, 22.62], [5.53, 11.18, 22.74], [4.99, 3.88, 23.2], [5.14, 7.52, 23.07], [2.28, 9.99, 23.46], [1.6, 1.74, 23.6], [2.11, 5.81, 23.53], [4.29, 5.77, 23.8], [4.17, 1.48, 23.95], [0.67, 8.26, 24.08], [0.11, 1.22, 25.47], [2.17, 5.49, 25.68], [4.37, 5.81, 26.03], [1.85, 3.6, 26.46], [1.05, 7.09, 26.37], [5.38, 9.16, 26.03], [4.32, 10.99, 49.43], [2.64, 2.37, 49.43], [0.97, 10.99, 49.43], [2.64, 10.34, 48.9], [4.03, 1.23, 48.9], [5.95, 10.03, 48.96], [1.26, 1.22, 48.9], [2.64, 10.01, 46.98], [4.31, 1.39, 46.98], [5.95, 10.03, 46.95], [0.97, 1.39, 46.98], [5.95, 2.35, 46.4], [4.33, 10.98, 46.4], [2.64, 2.38, 46.4], [0.96, 10.98, 46.4], [5.95, 2.35, 44.44], [4.29, 11.0, 44.44], [2.64, 2.35, 44.44], [0.99, 11.0, 44.44], [2.64, 10.04, 43.87], [4.29, 1.38, 43.87], [5.95, 10.04, 43.87], [0.99, 1.38, 43.87], [2.64, 10.03, 41.91], [4.29, 1.38, 41.91], [5.95, 10.03, 41.91], [0.99, 1.38, 41.91], [5.95, 2.35, 41.33], [4.29, 11.0, 41.33], [2.64, 2.35, 41.33], [0.99, 11.0, 41.33], [5.95, 2.35, 39.37], [4.29, 11.0, 39.37], [2.64, 2.35, 39.37], [0.99, 11.0, 39.37], [2.64, 10.04, 38.79], [4.29, 1.38, 38.79], [5.95, 10.04, 38.79], [0.99, 1.38, 38.79], [2.64, 10.03, 36.83], [4.29, 1.38, 36.83], [5.95, 10.03, 36.83], [0.99, 1.38, 36.83], [5.95, 2.35, 36.25], [4.29, 11.0, 36.25], [2.64, 2.35, 36.25], [0.99, 11.0, 36.25], [5.95, 2.35, 34.29], [4.29, 11.0, 34.29], [2.64, 2.35, 34.29], [0.99, 11.0, 34.29], [2.64, 10.04, 33.71], [4.29, 1.38, 33.71], [5.95, 10.04, 33.71], [0.99, 1.38, 33.71], [2.64, 10.04, 31.72], [4.3, 1.37, 31.75], [5.95, 10.02, 31.76], [0.99, 1.37, 31.75], [5.95, 2.36, 31.26], [4.33, 11.0, 31.17], [2.65, 2.29, 31.1], [0.95, 10.99, 31.16], [5.94, 2.48, 29.34], [4.27, 11.02, 29.2], [2.64, 2.25, 29.1], [1.0, 11.0, 29.18], [2.65, 10.04, 28.97], [4.45, 1.37, 28.55], [5.93, 10.42, 28.15], [0.81, 1.36, 28.57], [5.92, 0.76, 27.32], [1.01, 5.22, 49.43], [5.95, 8.14, 49.43], [4.27, 5.22, 49.43], [5.95, 4.57, 48.9], [0.72, 6.99, 48.9], [2.64, 4.26, 48.96], [4.56, 6.99, 48.9], [5.95, 4.24, 46.98], [1.01, 7.16, 46.98], [2.64, 4.26, 46.95], [4.28, 7.16, 46.98], [2.64, 8.12, 46.4], [1.02, 5.21, 46.4], [5.95, 8.15, 46.4], [4.26, 5.21, 46.4], [2.64, 8.12, 44.44], [0.99, 5.23, 44.44], [5.95, 8.12, 44.44], [4.29, 5.23, 44.44], [5.95, 4.27, 43.87], [0.99, 7.15, 43.87], [2.64, 4.27, 43.87], [4.29, 7.15, 43.87], [5.95, 4.26, 41.91], [0.99, 7.15, 41.91], [2.64, 4.26, 41.91], [4.29, 7.15, 41.91], [2.64, 8.12, 41.33], [0.99, 5.23, 41.33], [5.95, 8.12, 41.33], [4.29, 5.23, 41.33], [2.64, 8.12, 39.37], [0.99, 5.23, 39.37], [5.95, 8.12, 39.37], [4.29, 5.23, 39.37], [5.95, 4.27, 38.79], [0.99, 7.15, 38.79], [2.64, 4.27, 38.79], [4.29, 7.15, 38.79], [5.95, 4.26, 36.83], [0.99, 7.15, 36.83], [2.64, 4.26, 36.83], [4.29, 7.15, 36.83], [2.64, 8.12, 36.25], [0.99, 5.23, 36.25], [5.95, 8.12, 36.25], [4.29, 5.23, 36.25], [2.64, 8.12, 34.29], [0.99, 5.23, 34.29], [5.95, 8.12, 34.29], [4.29, 5.23, 34.29], [5.95, 4.27, 33.71], [0.99, 7.15, 33.71], [2.64, 4.27, 33.71], [4.29, 7.15, 33.71], [5.94, 4.31, 31.75], [1.0, 7.15, 31.76], [2.64, 4.23, 31.73], [4.29, 7.15, 31.75], [2.65, 8.1, 31.2], [1.01, 5.25, 31.23], [5.95, 8.12, 31.13], [4.25, 5.25, 31.18], [2.66, 8.12, 29.22], [1.01, 5.24, 29.24], [5.96, 8.01, 29.23], [4.22, 5.22, 29.16], [5.93, 4.34, 29.0], [0.98, 7.17, 28.7], [2.58, 4.17, 28.65], [4.34, 7.21, 28.57], [4.4, 7.29, 26.68]], "largest_force_eV_per_A": 0.017}, "notes_on_the_results": {"warnings": ["Ag₂SiS₃'s bare levels, and so the dipole, are those of its partly filled plane, and may be far from a real surface's. So may the line-up, where the crystals hardly bond.", "The slab of GaN carries a field, by which its levels are put 0.50 eV lower at the interface than in its middle. The values are less sure for that.", "Alone, the slab of GaN has states deep in its gap, as a face that isn't fully reconstructed does. Its bare levels, the dipole and the work may therefore be far from a real surface's, and so may the line-up where the crystals hardly bond.", "The joined cell has next to no gap in r²SCAN, so the offsets depend on how the states there are filled.", "The joined cell has rearranged, moving an atom of Ag in Ag₂SiS₃ by 2.5 Å and an atom of N in GaN by 1.9 Å, and another search could end elsewhere.", "The crystals have begun to react or mix, and the values include that. These atoms have lost at least half of their shortest bonds to their own crystal, and are bonded to the other: 1 Ag of Ag₂SiS₃ (from S to N).", "Alone, the slab of GaN has rearranged, moving an atom of N by 2.1 Å. Its bare levels are that slab's, and the work is measured against it."]}, "run_times": ["structure search with the learned potential PET-MAD and D3 (216 atoms): 812 s on 16 vCPUs (AMD EPYC).", "r²SCAN+rVV10 potentials and edges of a bulk crystal in our DFT code, 2 runs (4 to 24 atoms): 6 to 13 s each on 16 vCPUs (AMD EPYC, Intel Xeon).", "HSE06 band edges of a bulk crystal in our DFT code (24 atoms): 30 s on 60 vCPUs (AMD EPYC).", "HSE06 band edges of a bulk crystal in our DFT code (4 atoms): 9 s on 16 vCPUs (Intel Xeon).", "r²SCAN+rVV10 relaxation of a slab in our DFT code, 6 runs (72 to 216 atoms): 97 to 3,865 s each on 16 vCPUs (AMD EPYC, Intel Xeon).", "r²SCAN+rVV10 single point of a slab in our DFT code, 5 runs (72 to 216 atoms): 31 to 390 s each on 16 vCPUs (AMD EPYC, Intel Xeon)."]}